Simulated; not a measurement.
{"material": "Pbca ZnSb(100) on Pnma Sb₂S₃(101)", "family": "junctions of semiconductors and insulators", "design": {"substrate": "Sb2S3", "film": "ZnSb", "fit": 1}, "method": "One abrupt interface between two stoichiometric slabs in vacuum, at 0 K, with the film strained to the substrate. Indices are on the axes of each space group's standard setting. Each crystal was relaxed beforehand in r²SCAN+rVV10 in VASP. The learned potential PET-MAD ranked its faces and endings, and with D3 chose the arrangement, and but for magnetic metals and some other magnets set the film's thinning and inner displacements and each slab's far face, which DFT holds as they are. r²SCAN+rVV10 in our DFT code (PAW, 480 eV, dipole correction) relaxed up to 6 Å on each side of the interface, and the same atoms of each slab alone, for up to three pairs of endings. The values are those of the pair with the highest work of separation less the cost of its two cuts, which is the potential's. Band edges are those of the unstrained bulk crystals in HSE06, plus any spin–orbit shift, lined up by the atoms' potentials in each slab's middle, and followed to the interface along any field there. The spin–orbit shifts of Sb₂S₃ and ZnSb are from r²SCAN in VASP.", "check_against_measurements": {"summary": "The valence offsets were compared with published measurements on 103 pairs, whatever face was measured, and the conduction offsets on 40, many of them derived from measured gaps. They were 0.91 and 0.93 eV off (root mean square). Half of the valence offsets were within 0.38 eV, but 19 missed by over 1 eV, and the worst by 3.9 eV. Sorted afterwards, those with a face that is said to be made neutral by a partly filled plane, or with a warning of a field, did no better than predicting no change, and those with a gap of over 6 eV were about 1.2 eV off. The work and the dipole are unchecked. About a fifth of the library was added after this comparison: most of its magnets, ordered alloys and semimetals, every crystal of over 24 atoms, and those with Pr, Nd or a noble gas.", "properties": {"valence offset": {"bar": "missed, with a mean error in a change of 0.92 eV, against a bar of 0.35 and 1.76 for predicting no change", "least_change_taken_as_resolved": "0.95 eV"}, "conduction offset": {"bar": "missed, with a mean error in a change of 0.70 eV, against a bar of 0.35 and 1.42 for predicting no change", "least_change_taken_as_resolved": "0.95 eV"}}}, "warnings": ["Nothing tests how far the two crystals would react in time, or whether this interface could be grown. Other faces, endings or oxygen contents can give very different values."], "caution": "Some of these results are doubtful; see the notes after them.", "substrate": {"formula": "Sb2S3", "space_group": "Pnma", "lattice_lengths_A": [11.443, 3.839, 11.22], "face": "(101)", "cells_in_the_ending": 1, "outer_planes_before_relaxing": "S, S at 1.3 Å, Sb at 1.7 Å, SbS at 2.1 Å", "on_the_relaxed_bare_face": "each element's outermost atom lies at a depth of 0.0 Å for S and 1.6 Å for Sb", "hse06_gap_eV": 1.78, "r2scan_rvv10_gap_without_spin_orbit_coupling_eV": 1.47, "spin_orbit_coupling_included": true, "bare_ionisation_energy_eV": 6.26, "bare_electron_affinity_eV": 4.47}, "film": {"formula": "ZnSb", "space_group": "Pbca", "lattice_lengths_A": [6.194, 7.691, 8.097], "face": "(100)", "cells_in_the_ending": 1, "outer_planes_before_relaxing": "Sb₂, Zn₂ at 0.6 Å, Zn₂ at 1.1 Å, Sb₂ at 1.8 Å", "on_the_relaxed_bare_face": "each element's outermost atom lies at a depth of 0.0 Å for Sb and 1.3 Å for Zn", "note": "The lattice lengths are the unstrained crystal's, and the bare levels the strained film's.", "hse06_gap_eV": 0.57, "r2scan_rvv10_gap_without_spin_orbit_coupling_eV": 0.43, "spin_orbit_coupling_included": true, "bare_ionisation_energy_eV": 4.73, "bare_electron_affinity_eV": 4.16}, "fit": "2 cells of ZnSb(100) on 2 of Sb₂S₃(101), with [010] along [010], in 123.0 Å² and 248 atoms; the film is strained by −0.2% and −1.0% in the plane and +0.8% along its normal", "values": {"valence_offset_eV": 1.7, "conduction_offset_eV": 0.49, "work_of_separation_J_per_m2": 0.22, "shortest_distance_across_A": 2.4, "interface_dipole_eV": 0.18, "alignment": "staggered (type II), with the lower conduction edge in Sb₂S₃ and the higher valence edge in ZnSb"}, "standard_errors": {"valence_offset_eV": 0.2, "conduction_offset_eV": 0.2, "interface_dipole_eV": 0.2}, "definitions": {"valence_offset_eV": "The film's valence edge less the substrate's.", "conduction_offset_eV": "The film's conduction edge less the substrate's.", "work_of_separation_J_per_m2": "The energy to part the interface into two relaxed slabs, with the film still strained.", "shortest_distance_across_A": "The shortest distance between an atom of the substrate and one of the film.", "interface_dipole_eV": "How far joining raises the film's levels against the substrate's, from where a common vacuum level puts them.", "standard_errors": "Rough allowances for tied endings, a field in a slab, charge in r²SCAN's bands or a semimetal's gap on the k-mesh. They aren't statistical, and leave out the method's own error."}, "search": ["the learned potential PET-MAD, with D3's dispersion, relaxed 32 placings, and has a work of separation of 0.33 J/m² for this one", "Sb₂S₃ ends, before relaxing and in one cell of its face, in S, S at 1.3 Å, Sb at 1.7 Å, SbS at 2.1 Å", "ZnSb ends, before relaxing and in one cell of its face, in Sb₂, Zn₂ at 0.6 Å, Zn₂ at 1.1 Å, Sb₂ at 1.8 Å"], "other_endings": [], "bonding": "shortest distance across 2.40 Å (Zn–S, the film's atom first); contacts within 1.17 times their covalent radii and 0.7 Å of both atoms' shortest: Zn–S 2.4 per nm² at 2.40–2.49 Å, Sb–S 0.8 per nm² at 2.67 Å, Sb–Sb 0.8 per nm² at 3.04 Å", "structure": {"cell_A": [[7.678, 0.0, 0.0], [0.0, 16.026, 0.0], [0.0, 0.0, 64.0]], "symbols": "S S Sb S Sb Sb S Sb S S S S Sb S Sb Sb S Sb S S S S Sb S Sb Sb S Sb S S S S Sb S Sb Sb S Sb S S S S Sb S Sb Sb S Sb S S S S Sb S Sb Sb S Sb S S S S Sb S Sb Sb S Sb S S S S Sb S Sb Sb S Sb S S S S Sb S Sb Sb S Sb S S S S Sb S Sb Sb S Sb S S S S Sb S Sb Sb S Sb S S S S Sb S Sb Sb S Sb S S Sb Sb Zn Zn Zn Zn Sb Sb Sb Sb Zn Zn Zn Zn Sb Sb Sb Sb Zn Zn Zn Zn Sb Sb Sb Sb Zn Zn Zn Zn Sb Sb Sb Sb Zn Zn Zn Zn Sb Sb Sb Sb Zn Zn Zn Zn Sb Sb Sb Sb Zn Zn Zn Zn Sb Sb Sb Sb Zn Zn Zn Zn Sb Sb Sb Sb Zn Zn Zn Zn Sb Sb Sb Sb Zn Zn Zn Zn Sb Sb Sb Sb Zn Zn Zn Zn Sb Sb Sb Sb Zn Zn Zn Zn Sb Sb Sb Sb Zn Zn Zn Zn Sb Sb Sb Sb Zn Zn Zn Zn Sb Sb Sb Sb Zn Zn Zn Zn Sb Sb Sb Sb Zn Zn Zn Zn Sb Sb", "substrate_atoms": 120, "positions_from_the_learned_potential_A": [[2.88, 14.32, 7.0], [0.96, 11.51, 8.32], [0.96, 14.0, 8.58], [0.95, 8.05, 8.72], [2.87, 6.46, 9.07], [2.89, 10.73, 10.01], [0.96, 4.13, 10.09], [2.88, 2.11, 10.57], [2.88, 12.97, 10.97], [0.96, 0.45, 11.36], [2.87, 6.79, 11.53], [0.96, 10.22, 12.1], [0.95, 5.09, 12.35], [2.88, 3.07, 12.83], [0.96, 12.54, 12.93], [0.96, 0.81, 13.87], [2.88, 15.17, 14.01], [2.88, 9.3, 14.33], [2.88, 11.8, 14.65], [2.88, 6.21, 14.98], [0.96, 9.19, 16.0], [0.96, 3.59, 16.33], [0.96, 6.1, 16.65], [0.96, 0.22, 16.97], [2.88, 14.58, 17.11], [2.88, 2.83, 18.03], [0.96, 12.33, 18.12], [2.88, 10.3, 18.59], [2.88, 5.14, 18.92], [0.96, 8.61, 19.38], [2.88, 14.96, 19.61], [0.96, 2.4, 20.07], [0.96, 13.26, 20.4], [2.88, 11.23, 20.87], [0.96, 4.71, 20.96], [0.96, 8.98, 21.88], [2.88, 7.32, 22.02], [2.88, 1.44, 22.34], [2.88, 3.95, 22.67], [2.88, 14.38, 22.99], [0.96, 1.33, 24.01], [0.96, 11.76, 24.34], [0.96, 14.27, 24.66], [0.96, 8.39, 24.98], [2.88, 6.73, 25.12], [2.88, 10.93, 26.08], [0.99, 4.43, 26.17], [2.91, 2.39, 26.62], [2.87, 13.23, 27.04], [1.01, 0.7, 27.33], [2.89, 7.05, 27.67], [1.04, 10.38, 28.13], [0.97, 5.34, 28.45], [2.92, 3.34, 28.92], [0.91, 12.74, 29.07], [1.03, 1.07, 29.89], [2.92, 15.44, 30.28], [2.8, 9.6, 29.87], [2.83, 11.92, 30.73], [0.85, 8.6, 31.38], [6.72, 14.32, 7.0], [4.8, 11.51, 8.32], [4.8, 14.0, 8.58], [4.79, 8.05, 8.72], [6.71, 6.46, 9.07], [6.73, 10.73, 10.01], [4.8, 4.13, 10.09], [6.72, 2.11, 10.57], [6.72, 12.97, 10.97], [4.8, 0.45, 11.36], [6.71, 6.79, 11.53], [4.8, 10.22, 12.1], [4.79, 5.09, 12.35], [6.72, 3.07, 12.83], [4.79, 12.54, 12.93], [4.8, 0.81, 13.87], [6.72, 15.17, 14.01], [6.72, 9.3, 14.33], [6.72, 11.8, 14.65], [6.72, 6.21, 14.98], [4.8, 9.19, 16.0], [4.8, 3.59, 16.33], [4.8, 6.1, 16.65], [4.8, 0.22, 16.97], [6.72, 14.58, 17.11], [6.72, 2.83, 18.03], [4.8, 12.33, 18.12], [6.72, 10.3, 18.59], [6.72, 5.14, 18.92], [4.8, 8.61, 19.38], [6.72, 14.96, 19.61], [4.8, 2.4, 20.07], [4.8, 13.26, 20.4], [6.72, 11.23, 20.87], [4.8, 4.71, 20.96], [4.8, 8.98, 21.88], [6.72, 7.32, 22.02], [6.72, 1.44, 22.34], [6.72, 3.95, 22.67], [6.72, 14.38, 22.99], [4.8, 1.33, 24.01], [4.8, 11.76, 24.34], [4.8, 14.27, 24.66], [4.8, 8.39, 24.98], [6.72, 6.73, 25.12], [6.69, 10.99, 25.85], [4.83, 4.49, 26.16], [6.78, 2.4, 26.62], [6.72, 13.18, 27.03], [4.82, 0.68, 27.46], [6.76, 7.04, 27.66], [4.72, 10.51, 28.01], [4.84, 5.34, 28.45], [6.75, 3.35, 28.91], [4.78, 12.81, 28.95], [4.84, 1.01, 29.91], [6.81, 15.44, 30.11], [6.4, 9.28, 30.22], [6.72, 11.71, 30.62], [4.82, 9.43, 32.19], [2.12, 5.72, 56.99], [4.61, 1.72, 57.0], [6.17, 3.27, 55.67], [0.56, 7.28, 55.67], [4.1, 6.07, 55.33], [2.63, 2.06, 55.32], [0.89, 4.07, 55.02], [5.84, 8.08, 55.03], [2.09, 8.07, 53.58], [4.63, 4.07, 53.58], [6.08, 1.89, 52.92], [0.64, 5.89, 52.92], [4.47, 7.87, 52.46], [2.25, 3.86, 52.46], [0.8, 1.77, 51.8], [5.92, 5.78, 51.8], [2.09, 5.78, 50.46], [4.64, 1.77, 50.47], [6.09, 3.89, 49.81], [0.64, 7.9, 49.81], [4.48, 5.93, 49.33], [2.25, 1.93, 49.33], [0.8, 4.05, 48.68], [5.93, 8.06, 48.68], [2.09, 8.05, 47.35], [4.63, 4.05, 47.34], [6.08, 1.93, 46.69], [0.63, 5.94, 46.69], [4.47, 7.9, 46.22], [2.25, 3.89, 46.21], [0.8, 1.77, 45.56], [5.92, 5.78, 45.56], [2.09, 5.78, 44.22], [4.64, 1.77, 44.23], [6.09, 3.89, 43.57], [0.64, 7.9, 43.57], [4.48, 5.93, 43.09], [2.25, 1.93, 43.09], [0.8, 4.05, 42.44], [5.93, 8.06, 42.44], [2.09, 8.05, 41.11], [4.63, 4.05, 41.1], [6.08, 1.93, 40.45], [0.63, 5.94, 40.45], [4.47, 7.9, 39.98], [2.25, 3.89, 39.97], [0.8, 1.77, 39.32], [5.92, 5.78, 39.32], [2.11, 5.82, 38.06], [4.59, 1.82, 38.08], [6.06, 3.89, 37.35], [0.59, 7.88, 37.32], [4.46, 5.93, 36.84], [2.23, 1.96, 36.9], [0.76, 4.13, 36.27], [5.9, 8.04, 36.13], [2.16, 7.93, 34.9], [4.73, 4.07, 34.79], [6.32, 2.0, 34.56], [0.26, 6.1, 34.43], [4.51, 7.51, 33.56], [2.31, 3.4, 34.21], [0.7, 1.86, 32.97], [6.0, 5.56, 32.76], [2.12, 13.73, 56.99], [4.61, 9.73, 57.0], [6.17, 11.28, 55.67], [0.56, 15.29, 55.67], [4.1, 14.09, 55.33], [2.63, 10.07, 55.32], [0.89, 12.08, 55.02], [5.84, 0.07, 55.03], [2.09, 0.06, 53.58], [4.63, 12.08, 53.58], [6.08, 9.9, 52.92], [0.64, 13.9, 52.92], [4.47, 15.88, 52.46], [2.25, 11.88, 52.46], [0.8, 9.78, 51.8], [5.92, 13.79, 51.8], [2.09, 13.79, 50.46], [4.64, 9.78, 50.47], [6.09, 11.9, 49.81], [0.64, 15.91, 49.81], [4.48, 13.95, 49.33], [2.25, 9.94, 49.33], [0.8, 12.06, 48.68], [5.93, 0.04, 48.68], [2.09, 0.04, 47.35], [4.63, 12.06, 47.34], [6.08, 9.94, 46.69], [0.63, 13.95, 46.69], [4.47, 15.91, 46.22], [2.25, 11.91, 46.21], [0.8, 9.78, 45.56], [5.92, 13.79, 45.56], [2.09, 13.79, 44.22], [4.64, 9.78, 44.23], [6.09, 11.9, 43.57], [0.64, 15.91, 43.57], [4.48, 13.95, 43.09], [2.25, 9.94, 43.09], [0.8, 12.06, 42.44], [5.93, 0.04, 42.44], [2.09, 0.04, 41.11], [4.63, 12.06, 41.1], [6.08, 9.94, 40.45], [0.63, 13.95, 40.45], [4.47, 15.91, 39.98], [2.25, 11.91, 39.97], [0.8, 9.78, 39.32], [5.92, 13.79, 39.32], [2.11, 13.79, 38.02], [4.66, 9.77, 37.98], [6.07, 11.9, 37.36], [0.7, 15.9, 37.34], [4.49, 13.95, 36.91], [2.26, 9.9, 36.89], [0.78, 12.09, 36.22], [5.94, 0.08, 36.35], [2.0, 0.13, 34.8], [4.84, 12.31, 34.77], [5.96, 9.98, 34.22], [0.37, 14.09, 34.39], [4.46, 15.61, 34.15], [2.45, 11.95, 33.96], [0.84, 9.97, 33.5], [5.97, 14.05, 32.81]], "relaxed_positions_A": [[2.88, 14.32, 7.0], [0.96, 11.51, 8.32], [0.96, 14.0, 8.58], [0.95, 8.05, 8.72], [2.87, 6.46, 9.07], [2.89, 10.73, 10.01], [0.96, 4.13, 10.09], [2.88, 2.11, 10.57], [2.88, 12.97, 10.97], [0.96, 0.45, 11.36], [2.87, 6.79, 11.53], [0.96, 10.22, 12.1], [0.95, 5.09, 12.35], [2.88, 3.07, 12.83], [0.96, 12.54, 12.93], [0.96, 0.81, 13.87], [2.88, 15.17, 14.01], [2.88, 9.3, 14.33], [2.88, 11.8, 14.65], [2.88, 6.21, 14.98], [0.96, 9.19, 16.0], [0.96, 3.59, 16.33], [0.96, 6.1, 16.65], [0.96, 0.22, 16.97], [2.88, 14.58, 17.11], [2.88, 2.83, 18.03], [0.96, 12.33, 18.12], [2.88, 10.3, 18.59], [2.88, 5.14, 18.92], [0.96, 8.61, 19.38], [2.88, 14.96, 19.61], [0.96, 2.4, 20.07], [0.96, 13.26, 20.4], [2.88, 11.23, 20.87], [0.96, 4.71, 20.96], [0.96, 8.98, 21.88], [2.88, 7.32, 22.02], [2.88, 1.44, 22.34], [2.88, 3.95, 22.67], [2.88, 14.38, 22.99], [0.96, 1.33, 24.01], [0.96, 11.76, 24.34], [0.96, 14.27, 24.66], [0.96, 8.39, 24.98], [2.88, 6.73, 25.12], [2.85, 10.95, 26.12], [0.99, 4.44, 26.2], [2.91, 2.37, 26.69], [2.88, 13.25, 27.04], [1.02, 0.73, 27.33], [2.88, 7.1, 27.62], [1.05, 10.39, 28.18], [0.99, 5.46, 28.44], [2.95, 3.4, 28.94], [0.93, 12.71, 29.28], [1.05, 1.09, 30.09], [2.93, 15.45, 30.42], [2.73, 9.39, 29.89], [2.84, 11.81, 30.77], [0.86, 8.57, 31.44], [6.72, 14.32, 7.0], [4.8, 11.51, 8.32], [4.8, 14.0, 8.58], [4.79, 8.05, 8.72], [6.71, 6.46, 9.07], [6.73, 10.73, 10.01], [4.8, 4.13, 10.09], [6.72, 2.11, 10.57], [6.72, 12.97, 10.97], [4.8, 0.45, 11.36], [6.71, 6.79, 11.53], [4.8, 10.22, 12.1], [4.79, 5.09, 12.35], [6.72, 3.07, 12.83], [4.79, 12.54, 12.93], [4.8, 0.81, 13.87], [6.72, 15.17, 14.01], [6.72, 9.3, 14.33], [6.72, 11.8, 14.65], [6.72, 6.21, 14.98], [4.8, 9.19, 16.0], [4.8, 3.59, 16.33], [4.8, 6.1, 16.65], [4.8, 0.22, 16.97], [6.72, 14.58, 17.11], [6.72, 2.83, 18.03], [4.8, 12.33, 18.12], [6.72, 10.3, 18.59], [6.72, 5.14, 18.92], [4.8, 8.61, 19.38], [6.72, 14.96, 19.61], [4.8, 2.4, 20.07], [4.8, 13.26, 20.4], [6.72, 11.23, 20.87], [4.8, 4.71, 20.96], [4.8, 8.98, 21.88], [6.72, 7.32, 22.02], [6.72, 1.44, 22.34], [6.72, 3.95, 22.67], [6.72, 14.38, 22.99], [4.8, 1.33, 24.01], [4.8, 11.76, 24.34], [4.8, 14.27, 24.66], [4.8, 8.39, 24.98], [6.72, 6.73, 25.12], [6.65, 11.01, 25.93], [4.84, 4.54, 26.17], [6.82, 2.4, 26.68], [6.73, 13.21, 27.05], [4.82, 0.68, 27.54], [6.78, 7.09, 27.62], [4.76, 10.5, 28.0], [4.86, 5.31, 28.48], [6.74, 3.39, 28.95], [4.81, 12.8, 28.95], [4.86, 1.01, 30.01], [6.83, 15.46, 30.17], [6.43, 9.22, 30.24], [6.72, 11.7, 30.7], [4.82, 9.41, 32.14], [2.07, 5.71, 56.97], [4.56, 1.71, 56.98], [6.12, 3.26, 55.65], [0.51, 7.26, 55.65], [4.06, 6.06, 55.31], [2.58, 2.04, 55.31], [0.85, 4.05, 55.01], [5.79, 8.07, 55.01], [2.05, 8.06, 53.56], [4.58, 4.06, 53.56], [6.04, 1.87, 52.91], [0.59, 5.87, 52.9], [4.43, 7.86, 52.45], [2.21, 3.85, 52.44], [0.75, 1.76, 51.78], [5.88, 5.76, 51.78], [2.04, 5.77, 50.44], [4.59, 1.76, 50.45], [6.05, 3.88, 49.8], [0.59, 7.88, 49.8], [4.43, 5.92, 49.31], [2.2, 1.92, 49.31], [0.75, 4.04, 48.66], [5.88, 8.04, 48.66], [2.04, 8.04, 47.33], [4.59, 4.04, 47.32], [6.04, 1.91, 46.67], [0.59, 5.92, 46.67], [4.43, 7.88, 46.2], [2.2, 3.88, 46.19], [0.75, 1.76, 45.54], [5.88, 5.76, 45.54], [2.04, 5.77, 44.2], [4.59, 1.76, 44.21], [6.05, 3.88, 43.56], [0.59, 7.88, 43.55], [4.43, 5.92, 43.07], [2.2, 1.92, 43.07], [0.75, 4.04, 42.42], [5.88, 8.04, 42.42], [2.04, 8.04, 41.09], [4.59, 4.04, 41.08], [6.04, 1.91, 40.43], [0.59, 5.92, 40.43], [4.43, 7.88, 39.96], [2.2, 3.88, 39.95], [0.75, 1.76, 39.3], [5.88, 5.76, 39.3], [2.08, 5.8, 38.0], [4.54, 1.78, 38.02], [5.99, 3.86, 37.35], [0.62, 7.9, 37.29], [4.45, 5.91, 36.79], [2.17, 1.91, 36.82], [0.69, 4.12, 36.27], [5.89, 8.04, 36.13], [2.09, 8.0, 34.82], [4.71, 4.02, 34.73], [6.18, 1.86, 34.51], [0.24, 6.11, 34.42], [4.5, 7.59, 33.66], [2.27, 3.41, 34.22], [0.65, 1.83, 33.01], [5.94, 5.61, 32.77], [2.07, 13.72, 56.97], [4.56, 9.72, 56.98], [6.12, 11.27, 55.65], [0.51, 15.28, 55.65], [4.06, 14.07, 55.31], [2.58, 10.06, 55.31], [0.85, 12.06, 55.01], [5.79, 0.05, 55.01], [2.05, 0.04, 53.56], [4.58, 12.07, 53.56], [6.04, 9.89, 52.91], [0.59, 13.89, 52.9], [4.43, 15.87, 52.45], [2.21, 11.86, 52.44], [0.75, 9.77, 51.78], [5.88, 13.78, 51.78], [2.04, 13.78, 50.44], [4.59, 9.77, 50.45], [6.05, 11.89, 49.8], [0.59, 15.9, 49.8], [4.43, 13.93, 49.31], [2.2, 9.93, 49.31], [0.75, 12.05, 48.66], [5.88, 0.03, 48.66], [2.04, 0.03, 47.33], [4.59, 12.05, 47.32], [6.04, 9.93, 46.67], [0.59, 13.93, 46.67], [4.43, 15.9, 46.2], [2.2, 11.89, 46.19], [0.75, 9.77, 45.54], [5.88, 13.78, 45.54], [2.04, 13.78, 44.2], [4.59, 9.77, 44.21], [6.05, 11.89, 43.56], [0.59, 15.9, 43.55], [4.43, 13.93, 43.07], [2.2, 9.93, 43.07], [0.75, 12.05, 42.42], [5.88, 0.03, 42.42], [2.04, 0.03, 41.09], [4.59, 12.05, 41.08], [6.04, 9.93, 40.43], [0.59, 13.93, 40.43], [4.43, 15.9, 39.96], [2.2, 11.89, 39.95], [0.75, 9.77, 39.3], [5.88, 13.78, 39.3], [2.07, 13.75, 37.97], [4.58, 9.75, 37.95], [6.04, 11.84, 37.33], [0.68, 15.88, 37.34], [4.45, 13.85, 36.83], [2.21, 9.96, 36.81], [0.68, 12.07, 36.18], [5.93, 0.01, 36.38], [1.93, 0.04, 34.78], [4.55, 12.2, 34.71], [6.01, 10.04, 34.23], [0.55, 13.83, 34.03], [4.4, 15.6, 34.17], [2.42, 12.51, 33.1], [0.9, 10.23, 33.53], [5.87, 13.94, 32.88]], "largest_force_eV_per_A": 0.058}, "notes_on_the_results": {"warnings": ["In r²SCAN's narrower gaps the two crystals' bands overlap, so charge that passes between them may make the offsets too small.", "The comparison with measurements had no search of the whole zone, and took every spin–orbit shift from r²SCAN, so it doesn't test how the edges of ZnSb are found here."]}, "run_times": ["structure search with the learned potential PET-MAD and D3 (248 atoms): 488 s on 16 vCPUs (AMD EPYC).", "r²SCAN+rVV10 potentials and edges of a bulk crystal in our DFT code, 2 runs (16 to 20 atoms): 6 to 7 s each on 16 vCPUs (AMD EPYC).", "HSE06 band edges of a bulk crystal in our DFT code, 2 runs (16 to 20 atoms): 18 to 23 s each on 16 vCPUs (AMD EPYC).", "r²SCAN+rVV10 relaxation of a slab in our DFT code, 3 runs (120 to 248 atoms): 155 to 2,479 s each on 16 vCPUs (AMD EPYC, Intel Xeon).", "r²SCAN+rVV10 single point of a slab in our DFT code (248 atoms): 307 s on 60 vCPUs (AMD EPYC).", "r²SCAN+rVV10 single point of a slab in our DFT code, 2 runs (120 to 128 atoms): 154 to 199 s each on 16 vCPUs (AMD EPYC).", "HSE06 band edges of Sb₂S₃, at listed points and over the zone, in our DFT code (20 atoms): 21 s on 16 vCPUs (AMD EPYC).", "HSE06 band edges of ZnSb, at listed points and over the zone, in our DFT code (16 atoms): 21 s on 16 vCPUs (AMD EPYC)."]}